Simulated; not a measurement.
{"what": "One O atom of 25 eV hits a free monolayer of h-BN, along the normal, as an ion from a plasma would", "aimed_at": "point 1 of an evenly scattered sequence", "series": "Other records change one of the energy, the projectile, the angle, the aim and the surface.", "method": "Born–Oppenheimer dynamics on r²SCAN forces from plane-wave PAW DFT in VASP, at a cutoff of 400 eV, with the PAW files B_GW, N_GW_new and O_GW_new, the Γ point, Gaussian smearing of 0.08 eV and no dipole correction. Our script moved the atoms by velocity Verlet, with a varying time step. The slab was relaxed in r²SCAN, to forces of 0.01 eV/Å, and starts at rest, with no thermal or zero-point motion. The O arrives as a neutral atom with 25 eV far from the surface, and stands for an ion that has been neutralised on its way in. It starts spin-polarised, and the total spin is free to change. A lower spin is tried as it nears an atom, and is taken once it's the lower state, with the difference going into the projectile's motion. Atoms over 8.1 Å to the side of the first contact have a weak friction, which takes up what would have spread sideways, unless the projectile has touched them or they're off their sites. Spin-polarised states are tried as atoms come loose. They're also tried every 70 steps while a bond is broken. From 117 fs on, up to 32 more trials come every four steps while a recoil of B, C, N, O, S, Se, Mo or W that has been torn from its bonds has no moment, or has come back with a high spin (when a lower one is tried), and up to 20 of them every ten steps while a bond is broken and there's no spin. A torn recoil counts as loose. If a trial's state is lower, and the atom or group that gains the moment is loose, that gets the difference back as motion, having been pulled back by too high a state. Otherwise the difference is lost. Whatever comes clear of the slab is taken out of the cell, and its energy is corrected for the rest of its way by calculating it and the slab apart. The run ends 60 fs after the last atom had 1 eV or was on its way out, or at a limit of time or steps. It goes on for up to 510 fs after the hardest collision while a halogen, or a projectile heavier than He, is driven in and most of the energy is potential, since it may then rebound. If a bond has changed, or the slab has gained or lost an atom, it's then relaxed with its back held, which is a sudden quench. Any fall to another spin state that VASP made by itself, between trials, counts in the total's error.", "surface": "The sheet has the bulk crystal's lattice, and hangs free. The cell is B₇₅N₇₅, over 406 Å², and 0.0 Å thick.", "known_errors": "This is one trajectory, and no yield or mean. The first collision changes smoothly with the aim and the energy, but what leaves and what damage stays can change wholly with a shift of a few tenths of an Å, as a real surface's vibrations would bring. The surface is undamaged, where one under a plasma is soon disordered. The electrons stay in their ground state, so an ion's neutralisation energy and any heating of the electrons are left out. Along the part of its path that lies no more than 1 Å outside the slab, Lindhard and Scharff's formula puts the projectile's loss to them at 1.1 eV (4% of its energy), which is only a rough guide for so slow an atom, and ignores the slab's gap, which should lessen it. A real atom needs spin–orbit coupling to change its total spin, and so may well keep it through a collision in which this one loses it. The usual cells' sizes and frictions were tested with the learned potential NEP89 and a ZBL repulsion, on 780 impacts of Ar at 25 to 75 eV on 13 surfaces, against cells of about 800 to 1,500 atoms, which for the amorphous ones were wider but no deeper. The projectile's fate was the same in 97%, and the energy that it kept differed by a mean 0.4% of the impact's. Where either cell lost an atom off its top, both lost as many in about 70%. The counts of broken bonds differed by 28% of their mean. The sheet has no substrate, which would stiffen it, and could catch or send back what passes through. This sort of impact hasn't been checked against measurements.", "depths": "Depths count down from the host's top, which is the highest atom of its own elements in the slab at rest, outside any loose molecule, and are negative above that. Bonds are judged by distance.", "first_atoms_near_the_line_of_flight_in_r²SCAN": [{"atom": "B", "depth_Å": 0.0, "off_the_line_by_Å": 0.71, "bonded_to": "3 N", "its_shortest_bond_Å": 1.44, "Bader_charge_e": 2.21}, {"atom": "N", "depth_Å": 0.0, "off_the_line_by_Å": 0.73, "bonded_to": "3 B", "its_shortest_bond_Å": 1.44, "Bader_charge_e": -2.22}, {"atom": "N", "depth_Å": 0.0, "off_the_line_by_Å": 1.88, "bonded_to": "3 B", "its_shortest_bond_Å": 1.44, "Bader_charge_e": -2.22}, {"atom": "B", "depth_Å": 0.0, "off_the_line_by_Å": 1.89, "bonded_to": "3 N", "its_shortest_bond_Å": 1.44, "Bader_charge_e": 2.22}], "the_hardest_collision": {"about": "The step with the greatest force on the projectile, before anything had left. Its potential energy counts from the slab at rest and the projectile far away, and is a single point in each method on r²SCAN's structures.", "fs": 14.5, "depth_Å": -0.69, "nearest_atom": "B", "distance_Å": 1.05, "r²SCAN_force_eV_per_Å": 52.0, "the_projectile's_kinetic_energy_eV": 11.45, "potential_energy_eV": {"r²SCAN": 10.31, "r²SCAN+rVV10": 10.24, "PBEsol": 9.41, "RPBE": 10.89}, "the_methods'_spread": "1.48 eV, which is 6% of the impact's energy", "potential_energy_in_tests_eV": {"r²SCAN with a cutoff of 600 eV": 9.95}}, "afterwards": {"about": "The slab was relaxed in r²SCAN to forces of 0.05 eV/Å, which can leave a few tenths of an eV of strain. The lasting energy is that of this slab over the untouched slab's and the free projectile's. The other methods' are single points on r²SCAN's structures. One k-point couples the damage to its periodic images, so each method's value includes +0.00 eV, by which a shifted 2×2 mesh changes r²SCAN's on the same structures. Places are given less the layer's own drift and ripples.", "lasting_energy_eV (negative is downhill)": {"r²SCAN": -0.25, "r²SCAN+rVV10": -0.32, "PBEsol": -0.49, "RPBE": -0.13}, "methods_on_its_sign": "too near zero to tell", "starting_places_with_no_like_atom_within_1_Å": "1 N", "net_moment_before_and_after_μB": [0.0, 2.0], "the_projectile's_place": "-0.59 -0.37 -0.19", "the_furthest_moves_of_over_1_Å": ["N from -0.65 -0.33 0.00 to -1.65 0.23 -2.13"]}, "starting_structure": {"about": "36 atoms at and beneath the first contact, relaxed in r²SCAN. All places are in Cartesian Å, with x and y from the aim, and z from the host's top. The line of flight crosses x = y = 0 at z = 2.00.", "cell": [[18.754, -10.828, 0.0], [0.0, 21.655, 0.0], [0.0, 0.0, 14.0]], "r²SCAN_gap_on_these_k-points_eV": 5.44, "atoms": ["B 0.60 0.39 0.00", "N -0.65 -0.33 0.00", "N 1.85 -0.33 0.00", "B -0.65 -1.77 0.00", "N 0.60 1.84 0.00", "B -1.90 0.39 0.00", "B 1.85 -1.77 0.00", "N 0.60 -2.50 0.00", "B -0.65 2.56 0.00", "N -1.90 1.84 0.00", "B 3.10 0.39 0.00", "N -1.90 -2.50 0.00", "B 1.85 2.56 0.00", "N -3.15 -0.33 0.00", "N 3.10 1.84 0.00", "B -3.15 -1.77 0.00", "N 3.10 -2.50 0.00", "B 0.60 -3.94 0.00", "N -0.65 4.00 0.00", "B -3.15 2.56 0.00", "N 4.35 -0.33 0.00", "B -1.90 -3.94 0.00", "N 1.85 4.00 0.00", "B -4.40 0.39 0.00", "B 4.35 -1.77 0.00", "N -0.65 -4.66 0.00", "B 0.60 4.72 0.00", "N -4.40 1.84 0.00", "B 3.10 -3.94 0.00", "N 1.85 -4.66 0.00", "B 4.35 2.56 0.00", "N -4.40 -2.50 0.00", "B -1.90 4.72 0.00", "N -3.15 4.00 0.00", "B 5.60 0.39 0.00", "N -3.15 -4.66 0.00"]}, "run_times": ["r²SCAN relaxation in VASP (150 atoms): 1,069 s on 32 vCPUs (AMD EPYC).", "single points of a free atom or molecule in VASP, in several spin states (r²SCAN), 2 runs (1 atoms): 46 to 85 s each on 16 vCPUs (AMD EPYC).", "a leg of a r²SCAN trajectory in VASP, 6 runs (151 atoms): 5,673 to 7,875 s each on 32 vCPUs (AMD EPYC, Intel Xeon).", "single points in VASP (r²SCAN, r²SCAN+rVV10, PBEsol, RPBE), 3 runs (150 to 151 atoms): 364 to 619 s each on 32 vCPUs (AMD EPYC, Intel Xeon).", "single points of a free atom or molecule in VASP, in several spin states (r²SCAN, r²SCAN+rVV10, PBEsol, RPBE) (1 atoms): 234 s on 16 vCPUs (AMD EPYC).", "r²SCAN relaxation in VASP, after an impact (151 atoms): 5,561 s on 32 vCPUs (AMD EPYC).", "single point in VASP (r²SCAN), 4 runs (150 to 151 atoms): 293 to 691 s each on 32 vCPUs (AMD EPYC).", "r²SCAN single point in VASP, with Bader's charges by critic2 (150 atoms): 297 s on 32 vCPUs (Intel Xeon)."]}